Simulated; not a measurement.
{"property": "local vibrational modes of a defect", "host": "wurtzite ZnO", "formula": "ZnO", "defect": "Al on a site of Zn paired with Mg on a site of Zn", "symbol": "Al_Zn–Mg_Zn", "charge": "+1", "space_group_of_the_host": "P6_3mc", "series": ["Local modes of Al on a site of Zn paired with another defect, in wurtzite ZnO", "Local modes of Al_Zn–Mg_Zn in wurtzite ZnO, by charge", "Local modes of Al_Zn–Mg_Zn(+1) across hosts"], "method": "Every value is calculated by DFT, and not measured, in the plane-wave PAW program VASP 6.6.1, and is in the meta-GGA r²SCAN unless it's under another method's name. The cell has 72 sites, on the lattice of r²SCAN in our DFT code, with one mean-value k-point, a cutoff of 500 eV and the PAW files Al, Mg, O_GW_new and Zn_GW. Its charge has a uniform background, and its forces no correction for that. Each run began with a rough one in PBEsol, from neutral atoms, whose mismatch in charge can set off a BRMIX warning there. The form and spin that it starts from were the lowest at this charge in HSE06, in a search of many sites, shapes and spins in our DFT code, on an earlier build, in which this charge is stable for some Fermi levels. That leaves out states whose carrier spreads into the host's bands. Such a search misses a lower form in about 4% of cases. r²SCAN relaxed that start, and moved each light atom (Al#1 and Mg#2) by ±0.02 Å along three axes. The other force constants began as the perfect supercell's in r²SCAN, with guessed springs for new bonds. Those that a local mode needs were then calculated, by further moves along it, until at least 95% of it lay along calculated moves. That analysis is by our own code. To compare methods, the screened hybrid HSE06 and the GGAs PBEsol and RPBE were each set to relax the defect in that cell, and to move it there along the highest of those modes, up to three (only the highest of a degenerate set), allowing for a small change in their shape. All keep that one lattice. Each method's own would change its values. There is no dispersion term, spin–orbit coupling, temperature or zero-point expansion of the lattice.", "lab_check": "For modes of heavier atoms, r²SCAN passed a check against 45 measured lines in semiconductors, with none in an oxide. It found no mode for one. Its harmonic values of the rest were 2.0% off on average and 9% at worst, and its changes between defects in one host were 8% off, with the right sign in 269 of the 270 that were over 3%. HSE06 was about 2% off, and PBEsol and RPBE 3 to 4% too low. Over both H and heavier atoms, 45 isotope shifts were 4.6% off. Most of the measured lines were read in abstracts, reviews and tables, and no mode in a gap of the host's bands was among them.", "known_error": "In 95 defects in oxides, nitrides and other crystals with wide gaps, a cell of about twice this size changed local modes by 0.5% on average and 2.6% at most, but for one that relaxed otherwise. A 2×2×2 k-mesh changed those of about 120 defects by 0.2% on average and 3% at most. Harder PAW files at 950 eV changed 115 defects' modes by 0.5% on average and 7% at most. Moving every atom changed three defects' by at most 0.2%. A mode near a band's edge can count as local in one cell and not in another, and one can be missed if it's weakly localised, above all in a gap, or if it lies mostly on a displaced neighbour. Under 1,000 cm⁻¹ HSE06's values, which come from its forces, are now and then rough. ", "definitions": "A local mode here lies outside the perfect crystal's phonon bands (over 1% above their top, or in a gap and 2.5% clear of them), and has at least 30% of its kinetic energy on the light atoms and their neighbours. The defect's other atoms may have modes of their own, which are given apart, and only where they were calculated and lie over 2% above the bands. The point group is that of the atoms within about 3 Å of the defect, to 0.05 Å. Modes that it makes degenerate are given as one, at their mean, since the cell's shape and its k-points can split them, and can lower the point group too. Wavenumbers are harmonic unless they're called anharmonic, and are for each element's commonest isotope. Whether a mode shows in infrared absorption or Raman scattering isn't calculated. A light atom's force constants and own wavenumbers are with every other atom held, along its three principal axes, and aren't lines of a spectrum. Its quartiles are those of the wavenumbers among which its kinetic energy along that axis is shared once all atoms move. Inside the host's bands these are rough, since they rest mostly on the perfect crystal's force constants, and are no sharp lines. A small v is a vacancy.", "structure_in_r²SCAN": {"shape": "One Al lies on a 4-fold site of Zn, with 4 O at 1.79 Å. One Mg lies on a 4-fold site of Zn, with 4 O at 1.95 to 2.01 Å. Those two atoms are 3.19 Å apart.", "point_group": "Cs", "atoms_Å": {"Al#1": "0.000 0.000 0.000", "Mg#2": "0.001 1.871 2.579", "O#3": "1.473 -0.839 -0.572", "O#4": "-1.469 -0.844 -0.575", "O#5": "0.001 1.702 -0.560", "O#6": "0.000 0.022 1.794", "O#7": "1.603 2.802 1.970", "O#8": "-1.605 2.796 1.970", "O#9": "0.003 1.864 4.539", "Zn#10": "0.000 1.874 -2.601", "Zn#11": "3.241 1.897 2.603", "Zn#12": "0.002 0.021 5.228"}, "largest_force_left_eV/Å": 0.009}, "electrons_in_r²SCAN": {"net_spin_μB": 0, "least_gap_within_one_spin_at_the_k_point_eV": 2.37, "energies_of_other_net_spins_above_it_unrelaxed_eV": {"2 μB": 2.35}}, "top_of_the_host's_phonon_bands_in_r²SCAN": "584 cm⁻¹, from the force constants of a perfect cell of 140 sites. Those lack the long-range field of the longest longitudinal optical waves, which may lie higher, or in a gap. Without that field a gap among the optical bands can also close, and a mode in it then isn't listed.", "local_modes": [{"r²SCAN_wavenumber_cm⁻¹": 699, "degeneracy": 1, "lies": "20% above the host's phonon bands", "shares_of_its_kinetic_energy": {"Al#1": 0.4, "O#4": 0.29, "O#3": 0.25}, "moves_for_a_longest_of_1": {"Al#1": "0.90 0.06 0.01", "O#3": "-0.78 0.41 0.29", "O#4": "-0.84 -0.45 -0.31", "O#5": "-0.06 -0.07 0.02", "O#6": "-0.08 -0.01 -0.02"}, "changes_of_bonds_with_those_moves": {"Al#1–O#3": -1.64, "Al#1–O#4": 1.77, "Al#1–O#5": -0.13}, "direction_of_Al#1's_move": "89° from the c axis", "by_method_cm⁻¹": {"r²SCAN": 699, "HSE06": 700, "PBEsol": 674, "RPBE": 699}, "methods'_range_as_%_of_their_mean": 3.8}, {"r²SCAN_wavenumber_cm⁻¹": 695, "degeneracy": 1, "lies": "19% above the host's phonon bands", "shares_of_its_kinetic_energy": {"Al#1": 0.4, "O#5": 0.23, "O#3": 0.16, "O#4": 0.11, "O#6": 0.04}, "moves_for_a_longest_of_1": {"Al#1": "0.07 -0.94 -0.34", "O#3": "-0.65 0.43 0.27", "O#4": "0.53 0.37 0.23", "O#5": "0.00 0.94 -0.26", "O#6": "0.00 0.09 0.41", "O#7": "-0.06 -0.04 -0.08", "O#8": "0.06 -0.05 -0.09", "O#9": "0.00 -0.03 -0.06"}, "changes_of_bonds_with_those_moves": {"Al#1–O#3": -1.43, "Al#1–O#4": -1.18, "Al#1–O#5": 1.76, "Al#1–O#6": 0.76, "Mg#2–O#6": -0.23}, "direction_of_Al#1's_move": "70° from the c axis", "by_method_cm⁻¹": {"r²SCAN": 695, "HSE06": 698, "PBEsol": 669, "RPBE": 696}, "methods'_range_as_%_of_their_mean": 4.1}, {"r²SCAN_wavenumber_cm⁻¹": 686, "degeneracy": 1, "lies": "17% above the host's phonon bands", "shares_of_its_kinetic_energy": {"Al#1": 0.38, "O#6": 0.37, "O#5": 0.16}, "moves_for_a_longest_of_1": {"Al#1": "-0.01 0.26 -0.73", "Mg#2": "0.00 0.04 -0.05", "O#3": "-0.11 0.05 0.09", "O#4": "0.13 0.06 0.10", "O#5": "0.00 -0.62 0.24", "O#6": "0.00 0.04 1.00", "O#7": "-0.02 -0.06 0.08", "O#8": "0.03 -0.06 0.08", "O#9": "0.00 -0.07 -0.07"}, "changes_of_bonds_with_those_moves": {"Al#1–O#3": -0.25, "Al#1–O#4": -0.29, "Al#1–O#5": -1.14, "Al#1–O#6": 1.73, "Mg#2–O#7": -0.11, "Mg#2–O#8": -0.11, "Mg#2–O#6": -0.41}, "direction_of_Al#1's_move": "20° from the c axis", "isotopes_in_r²SCAN": [{"change": "¹⁸O in place of ¹⁶O at O#6", "wavenumber_cm⁻¹": 676, "shift_cm⁻¹": -9.6}], "by_method_cm⁻¹": {"r²SCAN": 686, "HSE06": 688, "PBEsol": 661, "RPBE": 686}, "methods'_range_as_%_of_their_mean": 3.9}, {"r²SCAN_wavenumber_cm⁻¹": 660, "degeneracy": 1, "lies": "13% above the host's phonon bands", "motion": "It's mostly a motion of other atoms, with under a tenth of its kinetic energy on Al#1 and Mg#2.", "shares_of_its_kinetic_energy": {"O#5": 0.25, "O#6": 0.25, "O#4": 0.23, "O#3": 0.22}, "moves_for_a_longest_of_1": {"Mg#2": "0.00 -0.13 -0.12", "O#3": "0.76 -0.44 -0.31", "O#4": "-0.78 -0.45 -0.32", "O#5": "0.00 0.94 -0.33", "O#6": "0.00 0.06 0.99", "O#7": "0.04 0.06 0.03", "O#8": "-0.02 0.06 0.02", "O#9": "0.01 -0.02 0.05"}, "changes_of_bonds_with_those_moves": {"Al#1–O#3": 0.91, "Al#1–O#4": 0.95, "Al#1–O#5": 1.04, "Al#1–O#6": 0.98, "Mg#2–O#9": 0.18, "Mg#2–O#6": -0.61}}, {"r²SCAN_wavenumber_cm⁻¹": 335, "degeneracy": 1, "lies": "in the gap between the host's phonon bands, from 269 to 379 cm⁻¹", "shares_of_its_kinetic_energy": {"Mg#2": 0.21, "O#5": 0.18, "Al#1": 0.13, "O#6": 0.08, "O#3": 0.07, "O#4": 0.07, "O#9": 0.03}, "moves_for_a_longest_of_1": {"Al#1": "-0.01 -0.51 -0.41", "Mg#2": "0.00 0.65 0.60", "O#3": "0.05 -0.59 -0.25", "O#4": "-0.07 -0.57 -0.26", "O#5": "0.01 -0.59 -0.81", "O#6": "0.00 0.59 -0.35", "O#7": "0.01 0.08 -0.05", "O#8": "-0.01 0.07 -0.06", "O#9": "0.01 0.06 0.41", "Zn#10": "0.00 -0.01 0.11", "Zn#12": "0.00 0.09 -0.01"}, "changes_of_bonds_with_those_moves": {"Mg#2–O#9": -0.19, "Mg#2–O#6": 0.43}, "direction_of_Mg#2's_move": "47° from the c axis", "isotopes_in_r²SCAN": [{"change": "²⁶Mg in place of ²⁴Mg at Mg#2", "wavenumber_cm⁻¹": 332, "shift_cm⁻¹": -2.8}, {"change": "¹⁸O in place of ¹⁶O at O#5", "wavenumber_cm⁻¹": 331, "shift_cm⁻¹": -4.2}]}, {"r²SCAN_wavenumber_cm⁻¹": 314, "degeneracy": 1, "lies": "in the gap between the host's phonon bands, from 269 to 379 cm⁻¹", "shares_of_its_kinetic_energy": {"Mg#2": 0.32, "O#8": 0.08, "O#7": 0.08, "Zn#11": 0.07, "Al#1": 0.06, "O#3": 0.03, "O#4": 0.03}, "moves_for_a_longest_of_1": {"Al#1": "-0.41 0.01 0.01", "Mg#2": "1.00 -0.01 -0.01", "O#3": "-0.40 0.00 -0.02", "O#4": "-0.38 0.00 0.02", "O#5": "-0.13 0.00 0.00", "O#7": "0.53 0.23 -0.16", "O#8": "0.54 -0.23 0.16", "O#9": "0.12 0.00 0.00", "Zn#10": "-0.07 0.00 -0.01", "Zn#11": "-0.27 0.05 -0.05"}, "changes_of_bonds_with_those_moves": {"Mg#2–O#7": -0.22, "Mg#2–O#8": 0.22}, "direction_of_Mg#2's_move": "90° from the c axis", "isotopes_in_r²SCAN": [{"change": "²⁶Mg in place of ²⁴Mg at Mg#2", "wavenumber_cm⁻¹": 310, "shift_cm⁻¹": -3.8}]}, {"r²SCAN_wavenumber_cm⁻¹": 308, "degeneracy": 1, "lies": "in the gap between the host's phonon bands, from 269 to 379 cm⁻¹", "shares_of_its_kinetic_energy": {"Mg#2": 0.34, "Zn#12": 0.07, "O#9": 0.07, "O#7": 0.04, "O#6": 0.04, "O#8": 0.03}, "moves_for_a_longest_of_1": {"Al#1": "0.10 0.09 -0.15", "Mg#2": "0.05 0.68 -0.73", "O#3": "0.07 0.05 -0.14", "O#4": "0.08 0.07 -0.10", "O#5": "0.06 0.14 -0.04", "O#6": "0.09 0.37 -0.19", "O#7": "0.30 0.26 -0.17", "O#8": "-0.24 0.22 -0.17", "O#9": "0.00 0.02 -0.54", "Zn#10": "-0.01 -0.08 0.02", "Zn#11": "-0.10 0.04 -0.02", "Zn#12": "-0.01 -0.22 0.18"}, "changes_of_bonds_with_those_moves": {"Mg#2–O#7": -0.17, "Mg#2–O#8": -0.15, "Mg#2–O#9": 0.19}, "direction_of_Mg#2's_move": "43° from the c axis", "isotopes_in_r²SCAN": [{"change": "²⁶Mg in place of ²⁴Mg at Mg#2", "wavenumber_cm⁻¹": 304, "shift_cm⁻¹": -3.7}]}, {"r²SCAN_wavenumber_cm⁻¹": 302, "degeneracy": 1, "lies": "in the gap between the host's phonon bands, from 269 to 379 cm⁻¹", "shares_of_its_kinetic_energy": {"Al#1": 0.22, "O#4": 0.09, "O#3": 0.09, "Mg#2": 0.06, "O#5": 0.06, "O#6": 0.06, "O#8": 0.02}, "moves_for_a_longest_of_1": {"Al#1": "0.99 0.10 -0.07", "Mg#2": "0.49 -0.16 0.20", "O#3": "0.81 -0.08 -0.15", "O#4": "0.82 0.20 0.06", "O#5": "0.67 0.08 -0.09", "O#6": "0.68 -0.02 -0.06", "O#7": "0.20 0.08 0.05", "O#8": "0.34 -0.20 0.02", "O#9": "0.02 -0.02 0.15", "Zn#10": "-0.07 0.00 0.05", "Zn#11": "-0.16 0.03 0.01", "Zn#12": "-0.10 0.05 -0.05"}, "changes_of_bonds_with_those_moves": {"Mg#2–O#8": 0.16}, "direction_of_Al#1's_move": "86° from the c axis", "isotopes_in_r²SCAN": [{"change": "²⁶Mg in place of ²⁴Mg at Mg#2", "wavenumber_cm⁻¹": 301, "shift_cm⁻¹": -0.9}]}, {"r²SCAN_wavenumber_cm⁻¹": 301, "degeneracy": 1, "lies": "in the gap between the host's phonon bands, from 269 to 379 cm⁻¹", "shares_of_its_kinetic_energy": {"Al#1": 0.28, "O#5": 0.15, "O#6": 0.07, "Zn#10": 0.07, "O#3": 0.06, "O#4": 0.06, "Mg#2": 0.04}, "moves_for_a_longest_of_1": {"Al#1": "0.13 -0.81 0.57", "Mg#2": "0.06 0.13 -0.36", "O#3": "0.15 -0.51 0.31", "O#4": "0.06 -0.47 0.34", "O#5": "0.09 -0.78 0.53", "O#6": "0.10 -0.37 0.52", "O#7": "0.11 0.06 -0.03", "O#8": "-0.05 0.02 -0.03", "O#9": "0.01 -0.01 -0.23", "Zn#10": "-0.01 0.11 -0.29", "Zn#11": "-0.06 0.03 -0.04", "Zn#12": "-0.01 -0.01 0.07"}, "changes_of_bonds_with_those_moves": {"Mg#2–O#9": 0.13, "Mg#2–O#6": 0.11}, "direction_of_Al#1's_move": "55° from the c axis", "isotopes_in_r²SCAN": [{"change": "²⁶Mg in place of ²⁴Mg at Mg#2", "wavenumber_cm⁻¹": 300, "shift_cm⁻¹": -1.1}, {"change": "¹⁸O in place of ¹⁶O at O#5", "wavenumber_cm⁻¹": 299, "shift_cm⁻¹": -2.8}]}], "light_atoms_in_r²SCAN": [{"atom": "Al#1", "neighbours_Å": {"O#3": 1.789, "O#4": 1.789, "O#5": 1.792, "O#6": 1.794}, "principal_axes": [{"axis": "-0.99 -0.14 -0.04", "force_constant_eV/Å²": 25.5, "own_wavenumber_cm⁻¹": 507, "quartiles_cm⁻¹": [300, 430, 700]}, {"axis": "-0.15 0.94 0.31", "force_constant_eV/Å²": 25.3, "own_wavenumber_cm⁻¹": 505, "quartiles_cm⁻¹": [300, 420, 700]}, {"axis": "0.01 -0.31 0.95", "force_constant_eV/Å²": 23.9, "own_wavenumber_cm⁻¹": 491, "quartiles_cm⁻¹": [270, 420, 690]}]}, {"atom": "Mg#2", "neighbours_Å": {"O#7": 1.95, "O#8": 1.951, "O#9": 1.96, "O#6": 2.009}, "principal_axes": [{"axis": "-1.00 -0.02 0.00", "force_constant_eV/Å²": 14.6, "own_wavenumber_cm⁻¹": 406, "quartiles_cm⁻¹": [300, 310, 540]}, {"axis": "0.01 -0.24 0.97", "force_constant_eV/Å²": 13.7, "own_wavenumber_cm⁻¹": 394, "quartiles_cm⁻¹": [270, 310, 520]}, {"axis": "-0.02 0.97 0.24", "force_constant_eV/Å²": 12.1, "own_wavenumber_cm⁻¹": 371, "quartiles_cm⁻¹": [250, 340, 460]}]}], "bonds_by_method_Å": {"mean from Al#1 to O#3, O#4, O#5 and O#6": {"r²SCAN": 1.791, "HSE06": 1.79, "PBEsol": 1.802, "RPBE": 1.791}, "mean from Mg#2 to O#7, O#8, O#9 and O#6": {"r²SCAN": 1.968, "HSE06": 1.966, "PBEsol": 1.977, "RPBE": 1.958}}, "host_crystal": {"primitive_cell_Å": ["3.2354 0.0000 0.0000", "-1.6177 2.8020 0.0000", "0.0000 0.0000 5.2115"], "supercell_matrices": {"72 sites": [[-1, -3, -1], [1, 3, -1], [3, 0, -1]]}}, "run_times": ["r²SCAN relaxation, force constants and local modes, in VASP, in the small cell (72 atoms): 15,023 s on 16 vCPUs (Intel Xeon).", "HSE06 relaxation and displacements, in VASP, in the small cell (72 atoms): 3,159 s on 32 vCPUs (AMD EPYC).", "PBEsol relaxation and displacements, in VASP, in the small cell (72 atoms): 947 s on 16 vCPUs (AMD EPYC).", "RPBE relaxation and displacements, in VASP, in the small cell (72 atoms): 1,146 s on 16 vCPUs (AMD EPYC).", "r²SCAN single point at another spin, in VASP, in the small cell (72 atoms): 239 s on 16 vCPUs (AMD EPYC)."]}